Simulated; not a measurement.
{"material": "Fm-3m NiO(100) on P4/nmm AcOBr(001)", "family": "junctions of semiconductors and insulators", "design": {"substrate": "AcOBr", "film": "NiO", "fit": 1}, "method": "One abrupt interface between two stoichiometric slabs in vacuum, at 0 K, with the film strained to the substrate. Indices are on the axes of each space group's standard setting. Each crystal was relaxed beforehand in r²SCAN+rVV10 in VASP. The learned potential PET-MAD ranked its faces and endings, and with D3 chose the arrangement, and but for magnetic metals and some other magnets set the film's thinning and inner displacements and each slab's far face, which DFT holds as they are. r²SCAN+rVV10 in our DFT code (PAW, 480 eV, dipole correction) relaxed up to 6 Å on each side of the interface, and the same atoms of each slab alone, for up to three pairs of endings. The values are those of the pair with the highest work of separation less the cost of its two cuts, which is the potential's less what the bare slabs gain in DFT. Band edges are those of the unstrained bulk crystals in HSE06, plus any spin–orbit shift from r²SCAN in VASP, lined up by the atoms' potentials in each slab's middle, and followed to the interface along any field there.", "check_against_measurements": {"summary": "The valence offsets were compared with published measurements on 103 pairs, whatever face was measured, and the conduction offsets on 40, many of them derived from measured gaps. They were 0.91 and 0.93 eV off (root mean square). Half of the valence offsets were within 0.38 eV, but 19 missed by over 1 eV, and the worst by 3.9 eV. Sorted afterwards, those with a face that is said to be made neutral by a partly filled plane, or with a warning of a field, did no better than predicting no change, and those with a gap of over 6 eV were about 1.2 eV off. The work and the dipole are unchecked. About a fifth of the library was added after this comparison: most of its magnets, ordered alloys and semimetals, every crystal of over 24 atoms, and those with Pr, Nd or a noble gas.", "properties": {"valence offset": {"bar": "missed, with a mean error in a change of 0.92 eV, against a bar of 0.35 and 1.76 for predicting no change", "least_change_taken_as_resolved": "0.95 eV"}, "conduction offset": {"bar": "missed, with a mean error in a change of 0.70 eV, against a bar of 0.35 and 1.42 for predicting no change", "least_change_taken_as_resolved": "0.95 eV"}}}, "known_limit": "Our DFT code often warns that a k-mesh, which is shifted off Γ, lacks the crystal's symmetry. For 107 bulk crystals with that warning, the HSE06 gaps were within 0.1 eV of VASP's. Its effect on the slabs is untested.", "warnings": ["HSE06 can miss a magnet's gap by over 1 eV. It makes those of iron(III)'s and chromium(III)'s oxides too wide, and those of manganese(II)'s compounds too narrow.", "Nothing tests how far the two crystals would react in time, or whether this interface could be grown. Other faces, endings or oxygen contents can give very different values."], "substrate": {"formula": "AcOBr", "space_group": "P4/nmm", "lattice_lengths_A": [4.295, 4.295, 7.497], "face": "(001)", "cells_in_the_ending": 1, "outer_planes_before_relaxing": "Br, Ac at 1.5 Å, O₂ at 2.7 Å", "on_the_relaxed_bare_face": "each element's outermost atom lies at a depth of 0.0 Å for Br, 1.6 Å for Ac and 2.8 Å for O", "hse06_gap_eV": 5.18, "r2scan_rvv10_gap_without_spin_orbit_coupling_eV": 4.58, "spin_orbit_coupling_included": true, "bare_ionisation_energy_eV": 7.48, "bare_electron_affinity_eV": 2.29}, "film": {"formula": "NiO", "space_group": "Fm-3m", "lattice_lengths_A": [4.149, 4.149, 4.149], "face": "(100)", "cells_in_the_ending": 1, "outer_planes_before_relaxing": "Ni₂O₂, Ni₂O₂ at 2.1 Å", "on_the_relaxed_bare_face": "each element's outermost atom lies at a depth of 0.0 Å for O and 0.0 Å for Ni", "space_group_note": "The group is that without the spins. The cell was relaxed in a magnetic order of lower symmetry.", "note": "The lattice lengths are the unstrained crystal's, and the bare levels the strained film's.", "hse06_gap_eV": 4.63, "r2scan_rvv10_gap_without_spin_orbit_coupling_eV": 2.4, "spin_orbit_coupling_included": false, "bare_ionisation_energy_eV": 6.12, "bare_electron_affinity_eV": 1.49}, "fit": "2 cells of NiO(100) on 2 of AcOBr(001), with [011] along [110], in 36.9 Å² and 108 atoms; the film is strained by +3.6% and +3.4% in the plane and −1.6% along its normal", "values": {"valence_offset_eV": 1.99, "conduction_offset_eV": 1.44, "work_of_separation_J_per_m2": 0.47, "shortest_distance_across_A": 2.85, "interface_dipole_eV": 0.64, "alignment": "staggered (type II), with the lower conduction edge in AcOBr and the higher valence edge in NiO"}, "standard_errors": {}, "definitions": {"valence_offset_eV": "The film's valence edge less the substrate's.", "conduction_offset_eV": "The film's conduction edge less the substrate's.", "work_of_separation_J_per_m2": "The energy to part the interface into two relaxed slabs, with the film still strained.", "shortest_distance_across_A": "The shortest distance between an atom of the substrate and one of the film.", "interface_dipole_eV": "How far joining raises the film's levels against the substrate's, from where a common vacuum level puts them."}, "search": ["the learned potential PET-MAD, with D3's dispersion, relaxed 32 placings, and has a work of separation of 0.55 J/m² for this one", "AcOBr ends, before relaxing and in one cell of its face, in Br, Ac at 1.5 Å, O₂ at 2.7 Å", "NiO ends, before relaxing and in one cell of its face, in Ni₂O₂, Ni₂O₂ at 2.1 Å", "the potential has no spin, and was given Mg in place of Ni"], "other_endings": [], "bonding": "shortest distance across 2.85 Å (Ni–Br, the film's atom first); contacts within 1.17 times their covalent radii and 0.7 Å of both atoms' shortest: Ni–Br 5.4 per nm² at 2.85 Å", "magnetism": ["bulk NiO is antiferromagnetic, with 1.6 µB on Ni, which came lowest from 3 collinear starts in VASP's r²SCAN before it was relaxed, by 170 meV for each magnetic atom; longer and non-collinear orders weren't tried, and the real crystal's may differ", "in our DFT code's spheres, which differ from VASP's, its magnetic atoms nearest the interface have 1.5 to 1.6 µB on Ni, against 1.6 µB on Ni at the bare face; inside the slab they have 1.6 µB on Ni", "NiO's cells are counted as magnetic ones, and its slab's moments needn't cancel", "with spins started as in the bulk, the joined cell has 0.0 µB, and its parts 0.0"], "moments_of_the_structures_atoms_bohr_magnetons": [-0.0, -0.0, 0.0, 0.0, -0.0, -0.0, -0.0, -0.0, 0.0, 0.0, -0.0, -0.0, -0.0, 0.0, -0.0, -0.0, 0.0, -0.01, -0.0, -0.0, 0.0, 0.0, -0.0, -0.0, -0.0, -0.0, 0.0, 0.0, -0.0, 0.0, 0.0, -0.0, 0.0, 0.0, -0.0, 0.01, 1.58, 0.05, -1.58, -0.05, 1.59, -0.04, -1.59, 0.04, 1.57, 0.0, -1.57, -0.0, 1.58, -0.0, -1.58, 0.0, 1.58, -0.0, -1.58, 0.0, 1.57, 0.0, -1.57, -0.0, 1.56, -0.0, -1.57, 0.0, 1.57, 0.03, -1.57, -0.05, 1.58, -0.05, -1.54, 0.05, 1.58, 0.05, -1.58, -0.05, 1.59, -0.04, -1.59, 0.04, 1.57, 0.0, -1.57, -0.0, 1.58, -0.0, -1.58, 0.0, 1.58, -0.0, -1.58, 0.0, 1.57, 0.0, -1.57, -0.0, 1.57, -0.0, -1.56, 0.0, 1.57, 0.05, -1.57, -0.03, 1.54, -0.05, -1.58, 0.05], "structure": {"cell_A": [[4.295, 4.295, 0.0], [-4.295, 4.295, 0.0], [0.0, 0.0, 53.76]], "symbols": "Br Ac O O Ac Br Br Ac O O Ac Br Br Ac O O Ac Br Br Ac O O Ac Br Br Ac O O Ac Br Br Ac O O Ac Br Ni O Ni O Ni O Ni O Ni O Ni O Ni O Ni O Ni O Ni O Ni O Ni O Ni O Ni O Ni O Ni O Ni O Ni O Ni O Ni O Ni O Ni O Ni O Ni O Ni O Ni O Ni O Ni O Ni O Ni O Ni O Ni O Ni O Ni O Ni O Ni O", "substrate_atoms": 36, "positions_from_the_learned_potential_A": [[-2.15, 4.3, 6.88], [0.0, 2.15, 8.44], [-4.29, 4.3, 9.67], [-2.14, 6.45, 9.67], [-2.14, 4.3, 10.91], [0.0, 2.15, 12.37], [-2.15, 4.29, 14.39], [0.0, 2.15, 15.88], [0.0, 0.0, 17.13], [2.15, 2.15, 17.13], [-2.15, 4.29, 18.38], [0.0, 2.15, 19.87], [-2.15, 4.29, 21.89], [0.0, 2.15, 23.33], [-4.29, 4.29, 24.58], [-2.14, 6.44, 24.58], [-2.14, 4.3, 25.8], [-0.0, 2.14, 27.38], [2.14, 4.3, 6.88], [0.0, 6.45, 8.44], [0.01, 4.3, 9.67], [-2.14, 2.15, 9.67], [2.15, 4.3, 10.91], [0.0, 6.44, 12.37], [2.15, 4.29, 14.39], [0.0, 6.44, 15.88], [0.0, 4.29, 17.13], [-2.15, 2.15, 17.13], [2.15, 4.29, 18.38], [0.0, 6.44, 19.87], [2.15, 4.29, 21.89], [0.0, 6.44, 23.33], [0.01, 4.29, 24.58], [-2.14, 2.15, 24.58], [2.15, 4.3, 25.8], [0.0, 6.44, 27.38], [-0.03, 6.46, 46.86], [-0.03, 4.31, 46.88], [2.12, 4.31, 46.86], [2.12, 2.17, 46.88], [-0.03, 4.31, 44.8], [2.12, 4.31, 44.78], [2.12, 2.17, 44.8], [-0.03, 6.46, 44.78], [2.12, 4.31, 42.73], [2.12, 2.17, 42.71], [-0.03, 6.46, 42.73], [-0.03, 4.31, 42.71], [2.12, 2.17, 40.66], [-0.03, 6.46, 40.66], [-0.03, 4.32, 40.66], [2.12, 4.32, 40.66], [-0.02, 6.46, 38.61], [-0.02, 4.31, 38.61], [2.12, 4.31, 38.61], [2.12, 2.16, 38.61], [-0.02, 4.31, 36.57], [2.13, 4.31, 36.57], [2.13, 2.16, 36.57], [-0.02, 6.46, 36.57], [2.13, 4.31, 34.5], [2.13, 2.16, 34.52], [-0.02, 6.45, 34.5], [-0.02, 4.31, 34.52], [2.13, 2.16, 32.43], [-0.02, 6.46, 32.45], [-0.02, 4.31, 32.43], [2.13, 4.31, 32.46], [-0.02, 6.45, 30.33], [-0.02, 4.31, 30.37], [2.13, 4.31, 30.42], [2.13, 2.16, 30.37], [-2.17, 4.31, 46.86], [2.12, 6.46, 46.88], [-0.03, 2.16, 46.86], [4.27, 4.31, 46.88], [2.12, 6.46, 44.8], [-0.03, 2.17, 44.78], [4.27, 4.31, 44.8], [-2.17, 4.31, 44.78], [-0.03, 2.17, 42.73], [4.27, 4.31, 42.71], [-2.17, 4.31, 42.73], [2.12, 6.46, 42.71], [4.27, 4.32, 40.66], [-2.17, 4.32, 40.66], [2.12, 6.46, 40.66], [-0.03, 2.17, 40.66], [-2.17, 4.31, 38.61], [2.12, 6.46, 38.61], [-0.02, 2.16, 38.61], [4.27, 4.31, 38.61], [2.13, 6.46, 36.57], [-0.02, 2.16, 36.57], [4.28, 4.31, 36.57], [-2.17, 4.31, 36.57], [-0.02, 2.16, 34.5], [4.27, 4.31, 34.52], [-2.17, 4.31, 34.5], [2.13, 6.46, 34.52], [4.27, 4.31, 32.43], [-2.17, 4.31, 32.46], [2.13, 6.45, 32.43], [-0.02, 2.16, 32.45], [-2.17, 4.31, 30.42], [2.13, 6.45, 30.37], [-0.02, 2.16, 30.33], [4.27, 4.31, 30.37]], "relaxed_positions_A": [[-2.15, 4.3, 6.88], [0.0, 2.15, 8.44], [-4.29, 4.3, 9.67], [-2.14, 6.45, 9.67], [-2.14, 4.3, 10.91], [0.0, 2.15, 12.37], [-2.15, 4.29, 14.39], [0.0, 2.15, 15.88], [0.0, 0.0, 17.13], [2.15, 2.15, 17.13], [-2.15, 4.29, 18.38], [0.0, 2.15, 19.87], [-2.15, 4.29, 21.89], [0.0, 2.15, 23.41], [-4.29, 4.29, 24.66], [-2.15, 6.44, 24.66], [-2.15, 4.29, 25.91], [-0.0, 2.15, 27.5], [2.14, 4.3, 6.88], [0.0, 6.45, 8.44], [0.01, 4.3, 9.67], [-2.14, 2.15, 9.67], [2.15, 4.3, 10.91], [0.0, 6.44, 12.37], [2.15, 4.29, 14.39], [0.0, 6.44, 15.88], [0.0, 4.29, 17.13], [-2.15, 2.15, 17.13], [2.15, 4.29, 18.38], [0.0, 6.44, 19.87], [2.15, 4.29, 21.89], [0.0, 6.44, 23.41], [0.0, 4.29, 24.66], [-2.15, 2.15, 24.66], [2.15, 4.29, 25.91], [-0.0, 6.44, 27.5], [-0.04, 6.47, 46.75], [-0.04, 4.32, 46.77], [2.11, 4.32, 46.75], [2.11, 2.17, 46.77], [-0.04, 4.32, 44.69], [2.11, 4.32, 44.67], [2.11, 2.17, 44.69], [-0.04, 6.47, 44.67], [2.11, 4.32, 42.62], [2.11, 2.18, 42.6], [-0.04, 6.47, 42.62], [-0.04, 4.32, 42.6], [2.11, 2.18, 40.55], [-0.04, 6.47, 40.55], [-0.04, 4.32, 40.55], [2.11, 4.32, 40.55], [-0.03, 6.47, 38.5], [-0.03, 4.32, 38.5], [2.11, 4.32, 38.5], [2.11, 2.17, 38.5], [-0.03, 4.32, 36.46], [2.12, 4.32, 36.46], [2.12, 2.17, 36.46], [-0.03, 6.46, 36.46], [2.12, 4.31, 34.43], [2.12, 2.16, 34.43], [-0.03, 6.46, 34.42], [-0.03, 4.31, 34.43], [2.13, 2.16, 32.39], [-0.02, 6.46, 32.39], [-0.02, 4.31, 32.39], [2.12, 4.31, 32.41], [-0.01, 6.45, 30.35], [-0.02, 4.3, 30.37], [2.14, 4.29, 30.41], [2.13, 2.16, 30.37], [-2.19, 4.32, 46.75], [2.11, 6.47, 46.77], [-0.04, 2.17, 46.75], [4.26, 4.32, 46.77], [2.11, 6.47, 44.69], [-0.04, 2.18, 44.67], [4.26, 4.32, 44.69], [-2.19, 4.32, 44.67], [-0.04, 2.18, 42.62], [4.26, 4.32, 42.6], [-2.19, 4.32, 42.62], [2.11, 6.47, 42.6], [4.26, 4.32, 40.55], [-2.18, 4.32, 40.55], [2.11, 6.47, 40.55], [-0.04, 2.18, 40.55], [-2.18, 4.32, 38.5], [2.11, 6.47, 38.5], [-0.03, 2.17, 38.5], [4.26, 4.32, 38.5], [2.12, 6.46, 36.46], [-0.03, 2.17, 36.46], [4.26, 4.32, 36.46], [-2.18, 4.32, 36.46], [-0.03, 2.16, 34.42], [4.27, 4.31, 34.43], [-2.17, 4.31, 34.43], [2.12, 6.46, 34.43], [4.28, 4.31, 32.39], [-2.17, 4.31, 32.41], [2.13, 6.45, 32.39], [-0.02, 2.16, 32.39], [-2.16, 4.29, 30.41], [2.13, 6.45, 30.37], [-0.01, 2.15, 30.34], [4.28, 4.3, 30.37]], "largest_force_eV_per_A": 0.062}, "run_times": ["structure search with the learned potential PET-MAD and D3 (108 atoms): 205 s on 16 vCPUs (AMD EPYC).", "r²SCAN+rVV10 potentials and edges of a bulk crystal in our DFT code (6 atoms): 6 s on 16 vCPUs (AMD EPYC).", "HSE06 band edges of a bulk crystal in our DFT code (6 atoms): 75 s on 16 vCPUs (AMD EPYC).", "r²SCAN+rVV10 potentials and edges of a bulk crystal in our DFT code (4 atoms): 7 s on 16 vCPUs (AMD EPYC).", "HSE06 band edges of a bulk crystal in our DFT code (4 atoms): 9 s on 16 vCPUs (AMD EPYC).", "r²SCAN+rVV10 relaxation of a slab in our DFT code, 3 runs (36 to 108 atoms): 114 to 15,216 s each on 16 vCPUs (Intel Xeon).", "r²SCAN+rVV10 single point of a slab in our DFT code, 2 runs (36 to 108 atoms): 70 to 3,738 s each on 16 vCPUs (Intel Xeon).", "r²SCAN+rVV10 relaxation of a slab in our DFT code (72 atoms): 508 s on 16 vCPUs (Intel Xeon).", "r²SCAN+rVV10 single point of a slab in our DFT code (72 atoms): 120 s on 16 vCPUs (Intel Xeon)."]}